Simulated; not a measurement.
{"material": "Im-3m Ra(100) on R-3c Ga₂O₃(01-12)", "family": "metals on semiconductors and insulators", "design": {"substrate": "Ga2O3 R-3c", "film": "Ra", "fit": 1}, "method": "One abrupt interface between two stoichiometric slabs in vacuum, at 0 K, with the film strained to the substrate. Indices are on the axes of each space group's standard setting. Each crystal was relaxed beforehand in r²SCAN+rVV10 in VASP. The learned potential PET-MAD ranked its faces and endings, and with D3 chose the arrangement, and but for magnetic metals and some other magnets set the film's thinning and inner displacements and each slab's far face, which DFT holds as they are. r²SCAN+rVV10 in our DFT code (PAW, 480 eV, dipole correction) relaxed up to 6 Å on each side of the interface, and the same atoms of each slab alone, for up to three pairs of endings. The values are those of the pair with the highest work of separation less the cost of its two cuts, which is the potential's less what the bare slabs gain in DFT. Band edges are those of the unstrained bulk crystals in HSE06, plus any spin–orbit shift from r²SCAN in VASP, lined up by the atoms' potentials in each slab's middle, and followed to the interface along any field there.", "check_against_measurements": {"summary": "The barriers were compared with published measurements on 249 pairs, whatever face was measured and with a pair's two barriers related by its measured gap, and were 0.45 eV off for electrons and 0.53 for holes (root mean square), with the largest misses on wide gaps. Their differences between two substrates under one metal beat predicting none, though for electrons only narrowly without the gaps of over 5 eV, but those between two metals on one substrate didn't: they were 0.44 eV off against 0.38, though 70% of those measured at 0.2 eV or more had the right sign. The works were compared with those of 62 pairs, mostly from liquid drops on ceramics or glass and then raised by 28% (the median by which the solid metals' calculated surface energies exceed their liquids' measured surface tensions), and were 0.76 J/m² too high on average, most of all on nitrides, SiC and diamond, and their differences were worse than predicting none (1.04 against 0.54 J/m²). The dipole is unchecked. Where two metals' barriers were calculated to differ by 0.65 eV or more, the measured difference was typically a third of that, so a ranking of metals is the calculation's, and may not hold in real contacts. The 25 electron barriers that were calculated at 0.6 eV or less, with 1.5 eV or more for holes, were 0.5 eV too low on average. About a fifth of the library was added after this comparison: most of its magnets, ordered alloys and semimetals, every crystal of over 24 atoms, and those with Pr, Nd or a noble gas. Eleven electron barriers with those metals, seven of them Cr's, were then 0.77 eV off, or 0.43 without Cr on BN, which was 2.2 eV too low. Three more were stopped unfinished.", "properties": {"electron barrier": {"bar": "missed, with an error in a change of substrate of 0.63 eV, against a bar of 0.40 and 1.31 for predicting no change", "least_change_taken_as_resolved": "0.65 eV"}, "hole barrier": {"bar": "missed, with an error in a change of substrate of 0.80 eV, against a bar of 0.40 and 1.71 for predicting no change", "least_change_taken_as_resolved": "0.8 eV"}}, "failed": {"a barrier's change between two metals on one substrate": "an error of 0.44 eV, against a bar of 0.40 and 0.38 for predicting no change", "work of separation": "an error in a change of 1.04 J/m², against a bar of 0.45 and 0.54 for predicting no change"}}, "known_limit": "Against measurements of liquid metals on crystals with a gap, this method's works of separation did worse than predicting no change. They are those of ideal, clean faces, and can be many times the measured ones, above all on diamond, SiC and nitrides. Our DFT code often warns that a k-mesh, which is shifted off Γ, lacks the crystal's symmetry. For 107 bulk crystals with that warning, the HSE06 gaps were within 0.1 eV of VASP's. Its effect on the slabs is untested.", "warnings": ["Nothing tests how far the two crystals would react in time, or whether this interface could be grown. Other faces, endings or oxygen contents can give very different values."], "caution": "Some of these results are doubtful; see the notes after them.", "substrate": {"formula": "Ga2O3", "space_group": "R-3c", "lattice_lengths_A": [4.985, 4.985, 13.421], "face": "(01-12)", "cells_in_the_ending": 1, "outer_planes_before_relaxing": "O₂, Ga₂ at 0.3 Å, O₂ at 1.1 Å, Ga₂ at 1.9 Å", "on_the_relaxed_bare_face": "each element's outermost atom lies at a depth of 0.0 Å for O and 0.4 Å for Ga", "hse06_gap_eV": 4.63, "r2scan_rvv10_gap_without_spin_orbit_coupling_eV": 3.53, "spin_orbit_coupling_included": true, "bare_ionisation_energy_eV": 8.15, "bare_electron_affinity_eV": 3.52}, "film": {"formula": "Ra", "space_group": "Im-3m", "lattice_lengths_A": [5.197, 5.197, 5.197], "face": "(100)", "cells_in_the_ending": 1, "outer_planes_before_relaxing": "Ra, Ra at 2.6 Å", "note": "The lattice lengths are the unstrained crystal's, and the bare levels the strained film's.", "bare_work_function_eV": 2.33}, "fit": "1 cell of Ra(100) on 1 of Ga₂O₃(01-12), with [010] along [2-1-10], in 26.5 Å² and 55 atoms; the film is strained by +2.4% and −4.1% in the plane and +2.2% along its normal", "values": {"electron_barrier_eV": 0.51, "hole_barrier_eV": 4.12, "work_of_separation_J_per_m2": 1.88, "shortest_distance_across_A": 2.6, "interface_dipole_eV": -1.69}, "standard_errors": {}, "definitions": {"electron_barrier_eV": "The substrate's conduction edge less the Fermi level.", "hole_barrier_eV": "The Fermi level less the substrate's valence edge.", "work_of_separation_J_per_m2": "The energy to part the interface into two relaxed slabs, with the film still strained.", "shortest_distance_across_A": "The shortest distance between an atom of the substrate and one of the film.", "interface_dipole_eV": "How far joining raises the film's levels against the substrate's, from where a common vacuum level puts them."}, "search": ["the learned potential PET-MAD, with D3's dispersion, relaxed 32 placings, and has a work of separation of 1.28 J/m² for this one", "Ga₂O₃ ends, before relaxing and in one cell of its face, in O₂, Ga₂ at 0.3 Å, O₂ at 1.1 Å, Ga₂ at 1.9 Å"], "other_endings": [], "bonding": "shortest distance across 2.60 Å (Ra–O, the film's atom first); contacts within 1.17 times their covalent radii and 0.7 Å of both atoms' shortest: Ra–O 11.3 per nm² at 2.60–2.77 Å, Ra–Ga 11.3 per nm² at 3.14–3.61 Å", "structure": {"cell_A": [[4.985, 0.0, 0.0], [0.0, 5.32, 0.0], [0.0, 0.0, 43.2]], "symbols": "O O Ga Ga O O Ga Ga O O O O Ga Ga O O Ga Ga O O O O Ga Ga O O Ga Ga O O O O Ga Ga O O Ga Ga O O O O Ga Ga O O Ga Ga O O Ra Ra Ra Ra Ra", "substrate_atoms": 50, "positions_from_the_learned_potential_A": [[0.73, 3.52, 6.64], [1.76, 0.87, 6.64], [2.32, 2.64, 7.06], [0.18, 5.3, 7.06], [4.03, 1.43, 7.63], [3.45, 4.09, 7.63], [4.94, 2.93, 8.44], [2.54, 0.27, 8.44], [1.71, 2.19, 8.87], [0.78, 4.85, 8.87], [3.26, 0.43, 10.23], [4.22, 3.09, 10.22], [0.0, 4.99, 10.59], [2.49, 2.33, 10.6], [1.51, 3.79, 11.35], [0.98, 1.13, 11.35], [2.49, 5.26, 12.12], [4.99, 2.6, 12.12], [4.23, 4.5, 12.46], [3.25, 1.84, 12.46], [0.76, 2.76, 13.88], [1.74, 0.1, 13.88], [2.49, 2.0, 14.22], [4.99, 4.66, 14.22], [4.01, 0.81, 14.98], [3.47, 3.47, 14.98], [4.99, 2.28, 15.75], [2.49, 4.94, 15.75], [1.74, 1.52, 16.09], [0.76, 4.18, 16.09], [3.25, 5.1, 17.51], [4.23, 2.44, 17.51], [4.99, 4.33, 17.85], [2.49, 1.67, 17.85], [1.51, 3.12, 18.65], [0.98, 0.47, 18.65], [2.49, 4.62, 19.34], [0.01, 1.95, 19.37], [4.2, 3.83, 19.73], [3.27, 1.18, 19.77], [0.78, 2.13, 21.18], [1.72, 4.74, 21.12], [2.53, 1.38, 21.5], [4.97, 3.99, 21.44], [4.06, 0.08, 22.33], [3.55, 2.81, 22.36], [0.1, 1.64, 23.09], [2.42, 4.31, 22.87], [1.83, 0.78, 23.32], [1.03, 3.35, 23.66], [2.5, 1.87, 36.56], [4.98, 4.52, 33.62], [2.49, 1.85, 30.92], [4.98, 4.51, 28.4], [2.39, 1.98, 25.55]], "relaxed_positions_A": [[0.73, 3.52, 6.64], [1.76, 0.87, 6.64], [2.32, 2.64, 7.06], [0.18, 5.3, 7.06], [4.03, 1.43, 7.63], [3.45, 4.09, 7.63], [4.94, 2.93, 8.44], [2.54, 0.27, 8.44], [1.71, 2.19, 8.87], [0.78, 4.85, 8.87], [3.26, 0.43, 10.23], [4.22, 3.09, 10.22], [0.0, 4.99, 10.59], [2.49, 2.33, 10.6], [1.51, 3.79, 11.35], [0.98, 1.13, 11.35], [2.49, 5.26, 12.12], [4.99, 2.6, 12.12], [4.23, 4.5, 12.46], [3.25, 1.84, 12.46], [0.76, 2.76, 13.88], [1.74, 0.1, 13.88], [2.49, 2.0, 14.22], [4.99, 4.66, 14.22], [4.01, 0.81, 14.98], [3.47, 3.47, 14.98], [4.99, 2.28, 15.75], [2.49, 4.94, 15.75], [1.74, 1.52, 16.09], [0.76, 4.18, 16.09], [3.25, 5.1, 17.51], [4.23, 2.44, 17.51], [4.99, 4.33, 17.85], [2.49, 1.67, 17.85], [1.53, 3.16, 18.58], [0.98, 0.48, 18.6], [2.5, 4.62, 19.36], [-0.02, 1.92, 19.35], [4.22, 3.86, 19.7], [3.25, 1.17, 19.78], [0.76, 2.15, 21.04], [1.76, 4.76, 21.13], [2.36, 1.44, 21.53], [5.0, 3.8, 21.43], [4.42, -0.3, 22.73], [3.47, 2.75, 22.23], [0.58, -0.1, 24.34], [2.63, 4.34, 22.78], [2.04, 0.76, 23.37], [1.49, 3.59, 24.09], [3.23, 2.28, 36.25], [5.71, 4.94, 33.31], [3.22, 2.26, 30.61], [5.77, 4.92, 27.93], [3.56, 2.27, 24.96]], "largest_force_eV_per_A": 0.04}, "notes_on_the_results": {"warnings": ["The joined cell has rearranged, moving an atom of Ga in Ga₂O₃ by 2.3 Å, and another search could end elsewhere."]}, "run_times": ["structure search with the learned potential PET-MAD and D3 (55 atoms): 159 s on 16 vCPUs (AMD EPYC).", "r²SCAN+rVV10 potentials and edges of a bulk crystal in our DFT code (10 atoms): 5 s on 16 vCPUs (AMD EPYC).", "HSE06 band edges of a bulk crystal in our DFT code (10 atoms): 7 s on 16 vCPUs (AMD EPYC).", "r²SCAN+rVV10 relaxation of a slab in our DFT code, 3 runs (5 to 55 atoms): 55 to 2,738 s each on 16 vCPUs (Intel Xeon).", "r²SCAN+rVV10 single point of a slab in our DFT code, 2 runs (5 to 55 atoms): 22 to 615 s each on 16 vCPUs (Intel Xeon).", "r²SCAN+rVV10 relaxation of a slab in our DFT code (50 atoms): 56 s on 16 vCPUs (Intel Xeon).", "r²SCAN+rVV10 single point of a slab in our DFT code (50 atoms): 57 s on 16 vCPUs (Intel Xeon)."]}